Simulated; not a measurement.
{"series": "Pairs of Sn on a site of Zn with a defect on a site of O in wurtzite ZnO, at the charge +1", "what_changes": "the partner", "about": "These values are gathered from the members' own records, and the series may have further members that aren't given here. A pair of members is compared in the methods that have both. The methods disagree on it if two put it in opposite orders, each by more than any stated margin, and it's otherwise too close to tell if one is within that margin. Signs are counted likewise. A percentage is null where the mean size is within the margin. Agreement between methods doesn't show that they're right.", "quantities": [{"quantity": "the relaxation volume with the Fermi level tied to the conduction band's edge, in Å³", "methods_and_checks": ["Plane-wave PAW DFT, from supercells' stresses, with each method on its own lattice. Against measurements, and as a share of their mean size, HSE06 missed the volumes of 12 dopants in Si, Ge, GaAs and diamond by 20% on average, the pressure shifts of 16 levels in Si, Ge, GaAs and InP by 19%, and the traceless dipoles of 6 defects in Si and diamond by 26%, with every clear sign right. Most of those levels' shifts are largely the band's own. No other host was checked, and so no oxide or nitride."], "members": [{"member": "F on a site of O", "HSE06": 14.9, "DD-r²SCAN": 14.1, "r²SCAN": 14.1}, {"member": "N on a site of O", "HSE06": 11.8, "DD-r²SCAN": 11.6, "r²SCAN": 11.5}], "agreement": {"margin": 0.7, "all methods": {"on_each_member's_sign": {"agree": 2, "disagree": 0}, "on_each_pair's_order": {"agree": 1, "disagree": 0}}, "DD-r²SCAN against HSE06": {"on_each_member's_sign": {"agree": 2, "disagree": 0}, "on_each_pair's_order": {"agree": 1, "disagree": 0}, "mean_difference": -0.5, "mean_absolute_difference_as_percent_of_the_mean_size": 3.7, "mean_absolute_difference_in_changes_between_members_as_percent_of_their_mean_size": 19.4}, "r²SCAN against HSE06": {"on_each_member's_sign": {"agree": 2, "disagree": 0}, "on_each_pair's_order": {"agree": 1, "disagree": 0}, "mean_difference": -0.55, "mean_absolute_difference_as_percent_of_the_mean_size": 4.1, "mean_absolute_difference_in_changes_between_members_as_percent_of_their_mean_size": 16.1}}}]}